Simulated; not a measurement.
{"material": "R-3m Sr₂NBr(10-14) on Pmn2₁ Cu₂ZnSiS₄(010)", "family": "junctions of semiconductors and insulators", "design": {"substrate": "Cu2ZnSiS4", "film": "Sr2NBr", "fit": 1}, "method": "One abrupt interface between two stoichiometric slabs in vacuum, at 0 K, with the film strained to the substrate. Indices are on the axes of each space group's standard setting. Each crystal was relaxed beforehand in r²SCAN+rVV10 in VASP. The learned potential PET-MAD ranked its faces and endings, and with D3 chose the arrangement, and but for magnetic metals and some other magnets set the film's thinning and inner displacements and each slab's far face, which DFT holds as they are. r²SCAN+rVV10 in our DFT code (PAW, 480 eV, dipole correction) relaxed up to 6 Å on each side of the interface, and the same atoms of each slab alone, for up to three pairs of endings. The values are those of the pair with the highest work of separation less the cost of its two cuts, which is the potential's less what the bare slabs gain in DFT. Band edges are those of the unstrained bulk crystals in HSE06, plus any spin–orbit shift from r²SCAN in VASP, lined up by the atoms' potentials in each slab's middle, and followed to the interface along any field there.", "check_against_measurements": {"summary": "The valence offsets were compared with published measurements on 103 pairs, whatever face was measured, and the conduction offsets on 40, many of them derived from measured gaps. They were 0.91 and 0.93 eV off (root mean square). Half of the valence offsets were within 0.38 eV, but 19 missed by over 1 eV, and the worst by 3.9 eV. Sorted afterwards, those with a face that is said to be made neutral by a partly filled plane, or with a warning of a field, did no better than predicting no change, and those with a gap of over 6 eV were about 1.2 eV off. The work and the dipole are unchecked. About a fifth of the library was added after this comparison: most of its magnets, ordered alloys and semimetals, every crystal of over 24 atoms, and those with Pr, Nd or a noble gas.", "properties": {"valence offset": {"bar": "missed, with a mean error in a change of 0.92 eV, against a bar of 0.35 and 1.76 for predicting no change", "least_change_taken_as_resolved": "0.95 eV"}, "conduction offset": {"bar": "missed, with a mean error in a change of 0.70 eV, against a bar of 0.35 and 1.42 for predicting no change", "least_change_taken_as_resolved": "0.95 eV"}}}, "known_limit": "Our DFT code often warns that a k-mesh, which is shifted off Γ, lacks the crystal's symmetry. For 107 bulk crystals with that warning, the HSE06 gaps were within 0.1 eV of VASP's. Its effect on the slabs is untested.", "warnings": ["Nothing tests how far the two crystals would react in time, or whether this interface could be grown. Other faces, endings or oxygen contents can give very different values."], "caution": "Some of these results are doubtful; see the notes after them.", "substrate": {"formula": "Cu2ZnSiS4", "space_group": "Pmn2_1", "lattice_lengths_A": [7.283, 6.384, 6.099], "face": "(010)", "cells_in_the_ending": 1, "outer_planes_before_relaxing": "Cu₂S₂, ZnSiS₂ at 1.1 Å", "on_the_relaxed_bare_face": "each element's outermost atom lies at a depth of 0.0 Å for S, 0.7 Å for Cu, 1.1 Å for Si and 1.2 Å for Zn", "hse06_gap_eV": 2.7, "r2scan_rvv10_gap_without_spin_orbit_coupling_eV": 1.81, "spin_orbit_coupling_included": true, "bare_ionisation_energy_eV": 5.8, "bare_electron_affinity_eV": 3.1}, "film": {"formula": "Sr2NBr", "space_group": "R-3m", "lattice_lengths_A": [3.923, 3.923, 21.849], "face": "(10-14)", "cells_in_the_ending": 1, "outer_planes_before_relaxing": "SrNBr, Sr at 0.5 Å, SrNBr at 3.1 Å", "on_the_relaxed_bare_face": "each element's outermost atom lies at a depth of 0.0 Å for Br, 0.1 Å for Sr and 0.5 Å for N", "note": "The lattice lengths are the unstrained crystal's, and the bare levels the strained film's.", "hse06_gap_eV": 2.88, "r2scan_rvv10_gap_without_spin_orbit_coupling_eV": 2.2, "spin_orbit_coupling_included": true, "bare_ionisation_energy_eV": 3.76, "bare_electron_affinity_eV": 0.88}, "fit": "4 cells of Sr₂NBr(10-14) on 3 of Cu₂ZnSiS₄(010), with [3-2-1-1] along [101], in 133.2 Å² and 256 atoms; the film is strained by +2.2% and −3.1% in the plane and +0.5% along its normal", "values": {"valence_offset_eV": 0.68, "conduction_offset_eV": 0.86, "work_of_separation_J_per_m2": 0.72, "shortest_distance_across_A": 1.81, "interface_dipole_eV": -1.36, "alignment": "staggered (type II), with the lower conduction edge in Cu₂ZnSiS₄ and the higher valence edge in Sr₂NBr"}, "standard_errors": {}, "definitions": {"valence_offset_eV": "The film's valence edge less the substrate's.", "conduction_offset_eV": "The film's conduction edge less the substrate's.", "work_of_separation_J_per_m2": "The energy to part the interface into two relaxed slabs, with the film still strained.", "shortest_distance_across_A": "The shortest distance between an atom of the substrate and one of the film.", "interface_dipole_eV": "How far joining raises the film's levels against the substrate's, from where a common vacuum level puts them."}, "search": ["the learned potential PET-MAD, with D3's dispersion, relaxed 32 placings, and has a work of separation of 0.82 J/m² for this one", "Cu₂ZnSiS₄ ends, before relaxing and in one cell of its face, in Cu₂S₂, ZnSiS₂ at 1.1 Å", "Sr₂NBr ends, before relaxing and in one cell of its face, in SrNBr, Sr at 0.5 Å, SrNBr at 3.1 Å"], "other_endings": [], "bonding": "shortest distance across 1.81 Å (N–Cu, the film's atom first); contacts within 1.17 times their covalent radii and 0.7 Å of both atoms' shortest: N–Cu 1.5 per nm² at 1.81–1.83 Å, Br–Cu 0.8 per nm² at 2.82 Å, Sr–S 5.3 per nm² at 3.02–3.49 Å, Sr–Cu 1.5 per nm² at 3.59–3.72 Å", "structure": {"cell_A": [[6.099, 7.283, 0.0], [-12.197, 7.283, 0.0], [0.0, 0.0, 51.2]], "symbols": "S S Cu Cu S Si Zn S S Zn Si S Cu Cu S S S S Cu Cu S Si Zn S S Zn Si S Cu Cu S S S S Cu Cu S Si Zn S S Zn Si S Cu Cu S S S S Cu Cu S Si Zn S S Zn Si S Cu Cu S S S S Cu Cu S Si Zn S S Zn Si S Cu Cu S S S S Cu Cu S Si Zn S S Zn Si S Cu Cu S S S S Cu Cu S Si Zn S S Zn Si S Cu Cu S S S S Cu Cu S Si Zn S S Zn Si S Cu Cu S S S S Cu Cu S Si Zn S S Zn Si S Cu Cu S S Sr N Br Sr Sr N Br Sr Sr N Br Sr Sr N Br Sr Sr N Br Sr Sr N Br Sr Sr N Br Sr Sr N Br Sr Sr N Br Sr Sr N Br Sr Sr N Br Sr Sr N Br Sr Sr N Br Sr Sr N Br Sr Sr N Br Sr Sr N Br Sr Sr N Br Sr Sr N Br Sr Sr N Br Sr Sr N Br Sr Sr N Br Sr Sr N Br Sr Sr N Br Sr Sr N Br Sr Sr N Br Sr Sr N Br Sr Sr N Br Sr Sr N Br Sr", "substrate_atoms": 144, "positions_from_the_learned_potential_A": [[-5.39, 9.01, 6.84], [-5.38, 12.85, 6.84], [-3.31, 9.1, 7.53], [-3.31, 12.74, 7.53], [-2.08, 7.28, 7.86], [-6.02, 7.29, 7.92], [-5.96, 10.93, 8.06], [-2.25, 10.92, 8.2], [-5.34, 7.29, 9.97], [-3.0, 7.28, 10.02], [-3.0, 10.93, 10.2], [-5.14, 10.93, 10.24], [-0.01, 9.07, 11.16], [-6.1, 5.5, 11.16], [-2.27, 9.18, 11.22], [-8.37, 5.39, 11.22], [-5.33, 9.01, 13.32], [-5.33, 12.84, 13.32], [-3.07, 9.12, 13.36], [-3.07, 12.73, 13.36], [-2.1, 7.28, 14.3], [-6.05, 7.28, 14.37], [-6.06, 10.92, 14.48], [-2.3, 10.92, 14.53], [-5.35, 7.28, 16.38], [-3.01, 7.28, 16.43], [-3.0, 10.92, 16.55], [-5.14, 10.92, 16.61], [-0.02, 9.08, 17.55], [-6.12, 5.48, 17.55], [-2.28, 9.2, 17.59], [-8.38, 5.37, 17.59], [-5.35, 9.02, 19.72], [-5.34, 12.79, 19.73], [-3.09, 9.13, 19.73], [-3.07, 12.75, 19.73], [-2.13, 7.3, 20.68], [-6.07, 7.31, 20.79], [-6.11, 10.88, 20.91], [-2.3, 10.94, 20.89], [-5.35, 7.46, 22.82], [-3.03, 7.32, 22.8], [-3.0, 10.99, 22.9], [-5.09, 11.0, 23.01], [-0.12, 9.08, 23.54], [-6.26, 5.53, 23.39], [-2.27, 9.24, 23.96], [-8.39, 5.44, 23.97], [0.71, 1.73, 6.84], [0.71, 5.56, 6.84], [-9.41, 9.1, 7.53], [2.79, 5.46, 7.53], [-8.18, 7.28, 7.86], [-12.12, 7.29, 7.92], [0.13, 3.65, 8.06], [-8.34, 10.92, 8.2], [-11.44, 7.29, 9.97], [-9.1, 7.28, 10.02], [-9.1, 10.93, 10.2], [0.96, 3.64, 10.24], [-6.1, 9.07, 11.16], [-6.1, 12.78, 11.16], [-8.37, 9.18, 11.22], [3.83, 5.39, 11.22], [0.77, 1.73, 13.32], [0.77, 5.55, 13.32], [-9.17, 9.12, 13.36], [3.03, 5.44, 13.36], [-8.19, 7.28, 14.3], [-12.15, 7.28, 14.37], [0.04, 3.64, 14.48], [-8.4, 10.92, 14.53], [-11.44, 7.28, 16.38], [-9.11, 7.28, 16.43], [-9.1, 10.92, 16.55], [0.95, 3.64, 16.61], [-6.12, 9.08, 17.55], [-6.12, 12.76, 17.55], [-8.38, 9.2, 17.59], [3.82, 5.37, 17.59], [0.76, 1.68, 19.74], [0.75, 5.53, 19.7], [-9.18, 9.1, 19.73], [3.0, 5.42, 19.71], [-8.2, 7.29, 20.7], [-6.07, 14.51, 20.77], [0.04, 3.61, 20.87], [-8.44, 10.93, 20.88], [-11.4, 7.13, 22.8], [-9.06, 7.42, 22.84], [-9.08, 10.95, 22.91], [0.93, 3.55, 23.05], [-4.92, 10.18, 25.04], [-6.13, 13.95, 24.9], [-8.34, 9.32, 23.97], [3.8, 5.42, 23.91], [0.71, 9.01, 6.84], [-5.38, 5.56, 6.84], [2.79, 9.1, 7.53], [-3.31, 5.46, 7.53], [4.01, 7.28, 7.86], [0.08, 7.29, 7.92], [-5.96, 3.65, 8.06], [-2.25, 3.64, 8.2], [0.76, 7.29, 9.97], [3.09, 7.28, 10.02], [-3.0, 3.64, 10.2], [-5.14, 3.64, 10.24], [-0.01, 1.79, 11.16], [-0.01, 5.5, 11.16], [-2.27, 1.9, 11.22], [-2.27, 5.39, 11.22], [0.77, 9.01, 13.32], [-5.33, 5.55, 13.32], [-3.07, 1.84, 13.36], [-3.07, 5.44, 13.36], [4.0, 7.28, 14.3], [0.05, 7.28, 14.37], [-6.06, 3.64, 14.48], [-2.3, 3.64, 14.53], [0.75, 7.28, 16.38], [3.09, 7.28, 16.43], [-3.0, 3.64, 16.55], [-5.14, 3.64, 16.61], [-0.02, 1.8, 17.55], [-0.02, 5.48, 17.55], [-2.28, 1.91, 17.59], [-2.28, 5.37, 17.59], [0.76, 9.02, 19.71], [-5.35, 5.57, 19.74], [3.01, 9.12, 19.72], [-3.1, 5.48, 19.71], [4.01, 7.27, 20.59], [0.01, 7.27, 20.7], [-6.1, 3.65, 20.85], [-2.31, 3.65, 20.82], [0.76, 7.24, 22.72], [3.1, 7.23, 22.66], [-2.99, 3.66, 22.82], [-5.14, 3.66, 23.06], [-0.21, 1.68, 23.48], [-0.23, 5.38, 23.38], [-2.38, 1.89, 23.85], [-2.34, 5.34, 23.97], [-0.65, 9.8, 44.33], [-1.28, 7.36, 43.91], [2.48, 9.15, 44.36], [-3.64, 8.41, 43.86], [-1.44, 7.25, 41.44], [-3.77, 8.34, 41.25], [0.08, 10.19, 41.26], [-3.02, 2.18, 41.02], [-3.82, 8.33, 38.62], [-3.08, 2.13, 38.36], [-0.79, 7.59, 38.36], [-5.39, 3.22, 38.09], [-3.13, 2.1, 35.72], [0.66, 10.48, 35.46], [-3.15, 8.65, 35.45], [-0.12, 7.92, 35.19], [0.61, 10.44, 32.82], [-0.17, 7.89, 32.56], [-2.45, 2.43, 32.55], [-2.48, 8.98, 32.29], [-0.23, 7.85, 29.89], [-2.54, 8.97, 29.69], [-4.83, 3.46, 29.71], [-3.36, 6.4, 29.46], [-2.61, 8.82, 27.0], [-3.51, 6.37, 27.01], [0.42, 8.18, 26.58], [-4.02, 3.92, 26.34], [0.87, 6.16, 44.33], [0.24, 3.72, 43.91], [4.0, 5.5, 44.36], [-2.12, 4.77, 43.86], [0.09, 3.61, 41.44], [-2.25, 4.7, 41.25], [1.6, 6.54, 41.26], [4.6, 5.82, 41.02], [-2.29, 4.68, 38.62], [4.54, 5.77, 38.36], [0.73, 3.95, 38.36], [2.24, 6.87, 38.09], [4.5, 5.74, 35.72], [2.19, 6.83, 35.46], [-1.62, 5.01, 35.45], [1.4, 4.28, 35.19], [2.14, 6.8, 32.82], [1.35, 4.25, 32.56], [-7.03, 13.35, 32.55], [-0.95, 5.34, 32.29], [1.3, 4.22, 29.92], [-0.98, 5.36, 29.71], [2.82, 7.14, 29.63], [-1.81, 2.8, 29.48], [-1.14, 5.27, 27.01], [-1.91, 2.77, 27.08], [1.87, 4.6, 26.84], [3.48, 7.71, 26.47], [-9.8, 9.8, 44.33], [-10.43, 7.36, 43.91], [-6.67, 9.15, 44.36], [-0.59, 1.13, 43.86], [-10.58, 7.25, 41.44], [-0.73, 1.06, 41.25], [-9.07, 10.19, 41.26], [-6.07, 9.46, 41.02], [-0.77, 1.04, 38.62], [-6.13, 9.42, 38.36], [-9.94, 7.59, 38.36], [-8.44, 10.51, 38.09], [-6.18, 9.38, 35.72], [-8.49, 10.48, 35.46], [-0.1, 1.37, 35.45], [-9.27, 7.92, 35.19], [-8.53, 10.44, 32.82], [-9.32, 7.89, 32.56], [-5.5, 9.71, 32.55], [0.57, 1.7, 32.29], [-9.37, 7.84, 29.93], [0.54, 1.66, 29.68], [-7.86, 10.84, 29.61], [-6.34, 13.74, 29.29], [0.47, 1.79, 26.99], [-6.39, 13.74, 26.71], [-8.71, 8.08, 26.98], [-7.35, 11.17, 26.34], [-8.28, 6.16, 44.33], [-2.81, 11.0, 43.91], [-5.15, 5.5, 44.36], [-5.17, 12.06, 43.86], [-2.96, 10.89, 41.44], [-5.3, 11.98, 41.25], [-7.54, 6.54, 41.26], [-4.54, 5.82, 41.02], [-5.34, 11.97, 38.62], [-4.6, 5.77, 38.36], [-2.31, 11.23, 38.36], [-6.91, 6.87, 38.09], [-4.65, 5.74, 35.72], [-6.96, 6.83, 35.46], [-4.67, 12.29, 35.45], [-1.65, 11.57, 35.19], [-7.01, 6.8, 32.82], [-1.7, 11.53, 32.56], [-3.98, 6.07, 32.55], [-4.0, 12.62, 32.29], [-1.75, 11.47, 29.92], [-4.08, 12.58, 29.62], [-6.35, 7.15, 29.7], [-4.87, 10.05, 29.35], [-4.02, 12.57, 26.92], [-4.99, 9.96, 26.84], [-7.08, 4.43, 26.94], [-5.66, 7.36, 26.38]], "relaxed_positions_A": [[-5.39, 9.01, 6.84], [-5.38, 12.85, 6.84], [-3.31, 9.1, 7.53], [-3.31, 12.74, 7.53], [-2.08, 7.28, 7.86], [-6.02, 7.29, 7.92], [-5.96, 10.93, 8.06], [-2.25, 10.92, 8.2], [-5.34, 7.29, 9.97], [-3.0, 7.28, 10.02], [-3.0, 10.93, 10.2], [-5.14, 10.93, 10.24], [-0.01, 9.07, 11.16], [-6.1, 5.5, 11.16], [-2.27, 9.18, 11.22], [-8.37, 5.39, 11.22], [-5.33, 9.01, 13.32], [-5.33, 12.84, 13.32], [-3.07, 9.12, 13.36], [-3.07, 12.73, 13.36], [-2.1, 7.28, 14.3], [-6.05, 7.28, 14.37], [-6.06, 10.92, 14.48], [-2.3, 10.92, 14.53], [-5.35, 7.28, 16.38], [-3.01, 7.28, 16.43], [-3.0, 10.92, 16.55], [-5.14, 10.92, 16.61], [-0.02, 9.08, 17.55], [-6.12, 5.48, 17.55], [-2.28, 9.2, 17.59], [-8.38, 5.37, 17.59], [-5.34, 9.02, 19.71], [-5.34, 12.78, 19.73], [-3.09, 9.13, 19.74], [-3.08, 12.74, 19.74], [-2.13, 7.29, 20.69], [-6.06, 7.3, 20.78], [-6.11, 10.87, 20.95], [-2.3, 10.93, 20.89], [-5.36, 7.42, 22.8], [-3.04, 7.32, 22.84], [-3.0, 10.98, 22.91], [-5.09, 10.96, 23.03], [-0.09, 9.05, 23.71], [-6.28, 5.5, 23.38], [-2.28, 9.23, 23.96], [-8.41, 5.43, 23.97], [0.71, 1.73, 6.84], [0.71, 5.56, 6.84], [-9.41, 9.1, 7.53], [2.79, 5.46, 7.53], [-8.18, 7.28, 7.86], [-12.12, 7.29, 7.92], [0.13, 3.65, 8.06], [-8.34, 10.92, 8.2], [-11.44, 7.29, 9.97], [-9.1, 7.28, 10.02], [-9.1, 10.93, 10.2], [0.96, 3.64, 10.24], [-6.1, 9.07, 11.16], [-6.1, 12.78, 11.16], [-8.37, 9.18, 11.22], [3.83, 5.39, 11.22], [0.77, 1.73, 13.32], [0.77, 5.55, 13.32], [-9.17, 9.12, 13.36], [3.03, 5.44, 13.36], [-8.19, 7.28, 14.3], [-12.15, 7.28, 14.37], [0.04, 3.64, 14.48], [-8.4, 10.92, 14.53], [-11.44, 7.28, 16.38], [-9.11, 7.28, 16.43], [-9.1, 10.92, 16.55], [0.95, 3.64, 16.61], [-6.12, 9.08, 17.55], [-6.12, 12.76, 17.55], [-8.38, 9.2, 17.59], [3.82, 5.37, 17.59], [0.76, 1.68, 19.73], [0.74, 5.53, 19.7], [-9.18, 9.1, 19.74], [3.0, 5.44, 19.72], [-8.2, 7.28, 20.69], [-6.06, 14.5, 20.78], [0.03, 3.59, 20.88], [-8.44, 10.93, 20.86], [-11.4, 7.11, 22.81], [-9.05, 7.4, 22.86], [-9.07, 10.93, 22.91], [0.93, 3.53, 23.04], [-4.93, 10.21, 25.08], [-6.12, 14.0, 24.93], [-8.3, 9.3, 23.94], [3.84, 5.39, 23.89], [0.71, 9.01, 6.84], [-5.38, 5.56, 6.84], [2.79, 9.1, 7.53], [-3.31, 5.46, 7.53], [4.01, 7.28, 7.86], [0.08, 7.29, 7.92], [-5.96, 3.65, 8.06], [-2.25, 3.64, 8.2], [0.76, 7.29, 9.97], [3.09, 7.28, 10.02], [-3.0, 3.64, 10.2], [-5.14, 3.64, 10.24], [-0.01, 1.79, 11.16], [-0.01, 5.5, 11.16], [-2.27, 1.9, 11.22], [-2.27, 5.39, 11.22], [0.77, 9.01, 13.32], [-5.33, 5.55, 13.32], [-3.07, 1.84, 13.36], [-3.07, 5.44, 13.36], [4.0, 7.28, 14.3], [0.05, 7.28, 14.37], [-6.06, 3.64, 14.48], [-2.3, 3.64, 14.53], [0.75, 7.28, 16.38], [3.09, 7.28, 16.43], [-3.0, 3.64, 16.55], [-5.14, 3.64, 16.61], [-0.02, 1.8, 17.55], [-0.02, 5.48, 17.55], [-2.28, 1.91, 17.59], [-2.28, 5.37, 17.59], [0.76, 9.02, 19.71], [-5.35, 5.56, 19.72], [3.01, 9.12, 19.72], [-3.1, 5.48, 19.73], [4.0, 7.27, 20.6], [0.01, 7.27, 20.72], [-6.09, 3.64, 20.88], [-2.31, 3.65, 20.83], [0.76, 7.24, 22.72], [3.09, 7.21, 22.69], [-2.98, 3.64, 22.85], [-5.14, 3.63, 23.07], [-0.19, 1.66, 23.58], [-0.21, 5.36, 23.39], [-2.37, 1.86, 23.85], [-2.33, 5.34, 23.98], [-0.66, 9.83, 44.36], [-1.29, 7.39, 43.94], [2.47, 9.17, 44.39], [-3.65, 8.44, 43.89], [-1.44, 7.28, 41.47], [-3.78, 8.37, 41.27], [0.07, 10.21, 41.28], [-3.03, 2.2, 41.04], [-3.83, 8.35, 38.65], [-3.09, 2.16, 38.39], [-0.8, 7.62, 38.38], [-5.4, 3.25, 38.12], [-3.13, 2.13, 35.75], [0.65, 10.5, 35.49], [-3.15, 8.68, 35.48], [-0.13, 7.95, 35.22], [0.61, 10.47, 32.85], [-0.18, 7.92, 32.59], [-2.46, 2.45, 32.58], [-2.49, 9.01, 32.32], [-0.22, 7.89, 29.95], [-2.54, 9.01, 29.69], [-4.82, 3.48, 29.69], [-3.35, 6.43, 29.52], [-2.6, 8.84, 27.06], [-3.5, 6.41, 27.07], [0.43, 8.22, 26.36], [-4.0, 3.98, 26.43], [0.86, 6.18, 44.36], [0.24, 3.74, 43.94], [3.99, 5.53, 44.39], [-2.12, 4.8, 43.89], [0.08, 3.64, 41.47], [-2.26, 4.73, 41.27], [1.6, 6.57, 41.28], [4.6, 5.84, 41.04], [-2.3, 4.71, 38.65], [4.54, 5.8, 38.39], [0.73, 3.98, 38.38], [2.23, 6.89, 38.12], [4.49, 5.77, 35.75], [2.18, 6.86, 35.49], [-1.63, 5.04, 35.48], [1.4, 4.31, 35.22], [2.13, 6.83, 32.85], [1.35, 4.28, 32.59], [-7.04, 13.38, 32.58], [-0.96, 5.37, 32.32], [1.31, 4.26, 29.96], [-0.97, 5.39, 29.73], [2.81, 7.17, 29.61], [-1.81, 2.84, 29.55], [-1.12, 5.31, 27.11], [-1.89, 2.8, 27.13], [1.87, 4.64, 26.82], [3.5, 7.78, 26.54], [-9.81, 9.83, 44.36], [-10.44, 7.39, 43.94], [-6.68, 9.17, 44.39], [-0.6, 1.16, 43.89], [-10.59, 7.28, 41.47], [-0.73, 1.08, 41.27], [-9.08, 10.21, 41.28], [-6.08, 9.48, 41.04], [-0.78, 1.07, 38.65], [-6.14, 9.44, 38.39], [-9.94, 7.62, 38.38], [-8.44, 10.53, 38.12], [-6.18, 9.41, 35.75], [-8.49, 10.5, 35.49], [-0.1, 1.39, 35.48], [-9.28, 7.95, 35.22], [-8.54, 10.47, 32.85], [-9.33, 7.92, 32.59], [-5.51, 9.74, 32.58], [0.56, 1.73, 32.32], [-9.35, 7.88, 29.98], [0.54, 1.68, 29.7], [-7.85, 10.86, 29.61], [-6.34, 13.77, 29.38], [0.49, 1.83, 27.1], [-6.39, 13.77, 26.73], [-8.71, 8.12, 26.98], [-7.35, 11.2, 26.42], [-8.28, 6.18, 44.36], [-2.81, 11.03, 43.94], [-5.16, 5.53, 44.39], [-5.17, 12.08, 43.89], [-2.97, 10.92, 41.47], [-5.31, 12.01, 41.27], [-7.55, 6.57, 41.28], [-4.55, 5.84, 41.04], [-5.35, 11.99, 38.65], [-4.61, 5.8, 38.39], [-2.32, 11.26, 38.38], [-6.92, 6.89, 38.12], [-4.66, 5.77, 35.75], [-6.97, 6.86, 35.49], [-4.68, 12.32, 35.48], [-1.65, 11.59, 35.22], [-7.02, 6.83, 32.85], [-1.7, 11.56, 32.59], [-3.99, 6.09, 32.58], [-4.01, 12.65, 32.32], [-1.74, 11.5, 29.96], [-4.08, 12.61, 29.63], [-6.34, 7.18, 29.7], [-4.86, 10.08, 29.42], [-4.0, 12.6, 27.01], [-5.0, 9.99, 26.87], [-7.07, 4.45, 26.93], [-5.67, 7.39, 26.52]], "largest_force_eV_per_A": 0.042}, "notes_on_the_results": {"warnings": ["The joined cell has rearranged, moving an atom of Cu in Cu₂ZnSiS₄ by 2.0 Å, and another search could end elsewhere.", "The crystals have begun to react or mix, and the values include that. These atoms have lost at least half of their shortest bonds to their own crystal, and are bonded to the other: 1 Cu of Cu₂ZnSiS₄ (from S to N)."]}, "run_times": ["structure search with the learned potential PET-MAD and D3 (256 atoms): 362 s on 16 vCPUs (Intel Xeon).", "r²SCAN+rVV10 potentials and edges of a bulk crystal in our DFT code, 2 runs (4 to 16 atoms): 6 to 27 s each on 16 vCPUs (AMD EPYC, Intel Xeon).", "HSE06 band edges of a bulk crystal in our DFT code, 2 runs (4 to 16 atoms): 7 to 15 s each on 16 vCPUs (AMD EPYC).", "r²SCAN+rVV10 relaxation of a slab in our DFT code, 3 runs (112 to 256 atoms): 142 to 2,178 s each on 16 vCPUs (AMD EPYC).", "r²SCAN+rVV10 single point of a slab in our DFT code, 3 runs (112 to 256 atoms): 74 to 529 s each on 16 vCPUs (AMD EPYC)."]}